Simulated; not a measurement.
{"property": "segregation of a dopant, solute or vacancy to a planar fault", "host": "Ir", "host_structure": "fcc", "fault": "top of the slip by 1/6[1 1 -2] on (1 1 1)", "guest": "Pb on a site of Ir", "series": ["Guests on sites of Ir at the top of the slip by 1/6[1 1 -2] on (1 1 1) in fcc Ir"], "definition": "A segregation energy is that of the cell with the guest at a site, less that with it at the reference, 10.0 Å from the fault's middle. A negative one means that the fault binds the guest. The crystal has slipped by 0.58 of the vector, where its energy is highest, so a negative one lowers the barrier to slip.", "method": "r²SCAN, with plane waves and PAW, in a fixed periodic cell of 120 sites, in which the faults lie 22 Å apart and the guest 9.4 Å from its images. The learned potential PET-MAD, which knows no charge, relaxed 15 starts, with the guest or its neighbours pushed off each site. r²SCAN relaxed every atom, from each ideal site, keeping each start's symmetry, with each atomic plane's centre held sideways. The plane waves faded out smoothly about a cutoff of 570 eV, with Gaussian smearing of 0.2 eV, and energies are taken to zero width. It was relaxed on 4×4×1 k-points, and its energy is on 7×7×2. The DFT code's search for lower electronic states ran on each final structure, on the coarser mesh, and included magnetic ones. PBEsol and RPBE repeated the main sites as single points on r²SCAN's structures, at 330 and 330 eV. The structures were scaled by 0.996 for PBEsol and 1.011 for RPBE, which brings the pure host to that functional's own volume. There is no spin–orbit coupling, and no vibration or temperature. Neighbours are listed out to 3.32 Å, or to 1.22 times the nearest one's distance if that is more.", "known_errors": "These segregation energies haven't been checked against measurements. Wider or longer cells, or denser k-meshes, moved the energies of ten substitutional solutes in nonmagnetic elemental metals by 0.005 eV (5%) on average, and at most by 0.02. Larger cells weren't tried in compounds. A search with three times the starts and no symmetry changed one of 13 cases drawn at random, none of them an interstitial, by over 0.01 eV. That was Ni in TiN, by 0.06, which can leave its site in several directions. A metal's expansion is an estimate, corrected by the finer mesh's stress and a guessed stiffness, and can differ by 0.05 Å from its relaxed structure's.", "segregation_energy_on_the_site_nearest_the_fault's_middle_eV": {"r2SCAN": -0.466, "PBEsol": -0.467, "RPBE": -0.441}, "agreement": "The methods agree on the sign. They span 0.026, or 6% of their mean size.", "sites": [{"height_ang": -1.16, "segregation_energy_eV": {"r2SCAN": -0.466, "PBEsol": -0.467, "RPBE": -0.441}, "r2SCAN": {"without_the_guest": {"neighbours_ang": "2 Ir at 2.695, 3 Ir at 2.707, 6 Ir at 2.719, 1 Ir at 3.220", "bader_charge_e": -0.02}, "neighbours_ang": "2 Ir at 2.740, 3 Ir at 2.783, 3 Ir at 2.788, 2 Ir at 2.824, 1 Ir at 2.844, 1 Ir at 3.179", "move_off_the_site_ang": 0.07, "bader_charge_e": 0.8, "segregation_on_the_coarser_mesh_eV": -0.456}}, {"height_ang": -3.37, "segregation_energy_eV": {"r2SCAN": -0.093, "PBEsol": -0.075, "RPBE": -0.077}, "r2SCAN": {"without_the_guest": {"neighbours_ang": "3 Ir at 2.707, 9 Ir at 2.718", "bader_charge_e": 0.02}, "neighbours_ang": "3 Ir at 2.775, 5 Ir at 2.779, 1 Ir at 2.793, 2 Ir at 2.814, 1 Ir at 2.818", "move_off_the_site_ang": 0.04, "bader_charge_e": 0.84, "segregation_on_the_coarser_mesh_eV": -0.082}}, {"height_ang": -5.58, "segregation_energy_eV": {"r2SCAN": 0.077}, "r2SCAN": {"without_the_guest": {"neighbours_ang": "12 Ir at 2.718", "bader_charge_e": 0.0}, "neighbours_ang": "3 Ir at 2.776, 3 Ir at 2.779, 5 Ir at 2.794, 1 Ir at 2.798", "move_off_the_site_ang": 0.01, "bader_charge_e": 0.82, "segregation_on_the_coarser_mesh_eV": 0.071}}, {"height_ang": -7.8, "segregation_energy_eV": {"r2SCAN": 0.008}, "r2SCAN": {"without_the_guest": {"neighbours_ang": "12 Ir at 2.719", "bader_charge_e": 0.0}, "neighbours_ang": "6 Ir at 2.778, 6 Ir at 2.796", "move_off_the_site_ang": 0.0, "bader_charge_e": 0.82, "segregation_on_the_coarser_mesh_eV": 0.006}}, {"height_ang": -10.02, "role": "the reference", "stands_at_eV": 0.0, "r2SCAN": {"without_the_guest": {"neighbours_ang": "12 Ir at 2.719", "bader_charge_e": 0.0}, "neighbours_ang": "6 Ir at 2.778, 6 Ir at 2.795", "move_off_the_site_ang": 0.0, "bader_charge_e": 0.82}}], "change_in_the_fault's_energy_for_each_percent_of_those_sites_mJ_per_m2": {"about": "It's an estimate for dilute guests spread at random, with no segregation. One part sums the energies on the 6 atomic planes of Ir nearest the fault, and is uncertain by about 1.2, from the reference alone. The other is from the fault's own stress, as each per cent changes the lattice by +0.174%, taken as alike along all axes.", "r2SCAN": -24.3, "its_parts": {"from_the_sites": -24.1, "from_the_lattice": -0.1}}, "relaxation_volume_at_the_reference_from_the_cell's_pressure_r2SCAN_ang3": 7.4, "clean_fault_r2SCAN": {"energy_mJ_per_m2": 730, "expansion_along_the_normal_ang": 0.07, "volume_for_each_site_ang3": 14.26}, "perfect_crystal_r2SCAN": {"space_group": "Fm-3m (225)", "unstrained_cell_to_which_the_indices_refer": {"a_ang": 3.845, "b_ang": 3.845, "c_ang": 3.845, "alpha": 90.0, "beta": 90.0, "gamma": 90.0}, "bulk_modulus_at_fixed_shape_and_sites_GPa": 377}, "structures_r2SCAN": {"about": "The atoms are those nearest the guest, in Å from it, with z along the fault's normal.", "cell_ang": [[8.157, -4.709, 0.0], [0.0, 9.419, 0.0], [-0.571, 1.24, 22.269]], "at_a_height_of_-1.16_ang": ["Pb 0.000 0.000 0.000", "Ir -0.598 1.294 2.338", "Ir 0.821 -1.166 2.341", "Ir 1.394 2.407 -0.074", "Ir 2.781 0.004 -0.074", "Ir -1.390 -2.413 -0.082", "Ir 1.376 -2.423 -0.069", "Ir -2.787 0.004 -0.084", "Ir -1.412 2.403 -0.071", "Ir 1.380 -0.801 -2.328", "Ir -0.005 1.598 -2.329", "Ir -1.395 -0.805 -2.344", "Ir -1.944 -1.121 2.252", "Ir 2.134 1.231 2.263", "Ir 2.706 1.563 -2.283", "Ir -0.004 -3.134 -2.279", "Ir -2.716 1.563 -2.280", "Ir -0.573 -3.470 2.255", "Ir -3.292 1.240 2.255", "Ir 3.502 -1.113 2.260", "Ir 0.787 3.591 2.259", "Ir -0.578 -0.334 4.466", "Ir 2.143 -3.480 2.263", "Ir -1.942 3.595 2.264", "Ir -0.006 4.694 -0.078", "Ir 4.063 -2.353 -0.077", "Ir -1.362 3.924 -2.294", "Ir 2.717 -3.142 -2.294", "Ir 4.078 -0.790 -2.296", "Ir -2.729 -3.145 -2.296"], "at_the_reference": ["Pb 0.000 0.000 0.000", "Ir 1.388 2.405 -0.001", "Ir -1.389 -2.405 0.000", "Ir 2.778 0.000 -0.001", "Ir 1.389 -2.406 0.001", "Ir -2.778 0.000 0.000", "Ir -1.390 2.406 -0.001", "Ir 1.392 -0.803 -2.286", "Ir -1.392 0.803 2.285", "Ir 1.394 0.805 2.285", "Ir -0.001 -1.610 2.285", "Ir -1.393 -0.805 -2.286", "Ir 0.000 1.609 -2.286", "Ir 2.712 -1.566 2.222", "Ir -0.001 3.133 2.221", "Ir 2.713 1.566 -2.222", "Ir -2.714 -1.566 2.221", "Ir 0.000 -3.133 -2.222", "Ir -2.713 1.566 -2.222", "Ir -4.078 -2.354 0.000", "Ir 0.000 -4.709 -0.001", "Ir 4.078 -2.354 -0.001", "Ir 2.723 3.142 2.230", "Ir 4.082 -0.788 -2.231", "Ir -4.083 0.789 2.229", "Ir -2.724 -3.142 -2.231", "Ir -1.360 3.930 -2.231", "Ir 1.360 -3.930 2.230", "Ir 2.724 -3.142 -2.231", "Ir -2.724 3.142 2.229"]}, "run_times": ["r²SCAN relaxation of the perfect crystal, in the DFT code (1 atoms): 14 s on 8 vCPUs (AMD EPYC).", "r²SCAN single points of the perfect crystal, in the DFT code (10 atoms): 239 s on 8 vCPUs (AMD EPYC).", "r²SCAN relaxations and single points along a slip, in the DFT code, 2 runs (10 atoms): 245 to 1,993 s each on 16 vCPUs (AMD EPYC).", "a search of a guest's sites and forms on the learned potential PET-MAD (120 atoms): 44 s on 16 vCPUs (Intel Xeon).", "r²SCAN runs of the wide cell without a guest, in the DFT code, 2 runs (120 atoms): 216 to 1,418 s each on 16 vCPUs (AMD EPYC).", "r²SCAN relaxation and single point of a guest at one site, in the DFT code, 5 runs (120 atoms): 1,304 to 3,618 s each on 32 vCPUs (AMD EPYC, Intel Xeon).", "PBEsol search for the perfect crystal's volume, in the DFT code (1 atoms): 5 s on 8 vCPUs (AMD EPYC).", "PBEsol single points on r²SCAN's structures, in the DFT code, 3 runs (120 atoms): 995 to 1,241 s each on 16 vCPUs (Intel Xeon, Intel Xeon 6975P-C).", "RPBE search for the perfect crystal's volume, in the DFT code (1 atoms): 4 s on 8 vCPUs (AMD EPYC).", "RPBE single points on r²SCAN's structures, in the DFT code, 3 runs (120 atoms): 448 to 1,093 s each on 16 vCPUs (AMD EPYC 9R45, Intel Xeon, Intel Xeon 6975P-C)."]}